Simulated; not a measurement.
{"formula": "CsTiPSe5", "space_group": "P-1", "property": "orbital make-up of the electronic states", "method": {"name": "r²SCAN+rVV10, with Löwdin's projections of the states", "program": "our DFT code", "known_error": "In our tests on 61 crystals, our DFT code and VASP agreed within 0.05 eV on a centre and 1 point on a share nine times in ten, but another choice of orbitals often changes a share by 10 to 60% of itself, and typically moves a centre by 0.1 eV, or by 0.3 for an early metal's d and 0.7 for a metal's p."}, "notes": ["Our DFT code projects the states on free atoms' orbitals, made orthogonal by Löwdin's method, and our own script averages over energy, so counts and shares are approximate.", "A shell's centre is the mean energy of the middle 80% of its filled states, over all its element's atoms, and its marks are the means around their 10% and 90% points. Its count includes its share of the bonds, so a formally empty shell has one too.", "Energies are from the valence-band top, and states are counted down to −17 eV. A shell may have gaps between its marks, so its centre is a mean and needn't be a level. Weight in a distant band can pull a mark far out, and the centre too.", "The shares of the highest filled and the lowest empty state are means over any states that are degenerate with them. Those within 0.3 eV can differ, since a flatter band nearby can outweigh that state.", "The rest of the states lies in shells that aren't named, such as most elements' outer s, or in no orbital, as between the atoms. Most metals' empty p shells aren't projected on, so their neighbours' counts and shares take in part of that weight.", "The empty d shell of Cs isn't projected on, so the other atoms' shares take in part of that weight.", "These states are calculated without spin–orbit coupling, which would split Cs 5p and Se 4p.", "The remaining notes are on the crystal's structure and ground state.", "The gap in r²SCAN+rVV10 is typically 20 to 30% too narrow, by our tests."], "caution": "The crystal's structure or ground state is in some doubt; see the notes after the results.", "structure": {"cell": {"a": 6.903, "b": 7.459, "c": 9.524, "alpha": 104.84, "beta": 99.56, "gamma": 91.45}, "sites": [["Cs", "2i", 0.2288, 0.1748, 0.4878], ["Ti", "2i", 0.0005, 0.7774, 1.0006], ["P", "2i", 0.2199, 0.5949, 0.2741], ["Se", "2i", 0.0993, 0.4487, 0.833], ["Se", "2i", 0.1687, 0.963, 0.8729], ["Se", "2i", 0.27, 0.6776, 0.5103], ["Se", "2i", 0.332, 0.3256, 0.1681], ["Se", "2i", 0.3351, 0.8023, 0.1719]], "relaxed_in": "r²SCAN+rVV10", "starting_structure": "a guess, made by putting other elements into another crystal's structure, and relaxing or resizing it with learned potentials"}, "values": {"filled_shells": {"Cs 5p": {"electrons_per_atom": 6.0, "centre_eV": -7.69, "lower_mark_eV": -8.0, "upper_mark_eV": -7.4}, "Ti 3d": {"electrons_per_atom": 2.6, "centre_eV": -2.07, "lower_mark_eV": -6.3, "upper_mark_eV": -0.7}, "P 3p": {"electrons_per_atom": 3.0, "centre_eV": null, "lower_mark_eV": null, "upper_mark_eV": -3.5}, "Se 4p": {"electrons_per_atom": 4.5, "centre_eV": -2.02, "lower_mark_eV": -5.1, "upper_mark_eV": -0.4}}, "shares_within_0.3_eV_of_the_valence_band_top_percent": {"Se 4p": 93, "Ti 3d": 4, "the rest": 2}, "shares_within_0.3_eV_of_the_conduction_band_bottom_percent": {"Ti 3d": 84, "Se 4p": 12, "the rest": 4}, "shares_of_the_highest_filled_state_percent": {"Se 4p": 96, "Ti 3d": 2, "the rest": 2}, "shares_of_the_lowest_empty_state_percent": {"Ti 3d": 86, "Se 4p": 8, "the rest": 5}}, "ground_state": {"method": "r²SCAN+rVV10", "program": "our DFT code", "energy_above_hull_meV_per_atom": 0, "magnetic_order": "none"}, "notes_on_the_results": {"notes": ["Part of P 3p lies far down, among the s bands, which pull its lower mark down to −12.8 eV, and can pull its centre too, which comes out at −6.45 eV, so neither is given as a value.", "The highest energy at which Cs 5p holds most of the states is −7.42 eV, and the next band begins 2.45 eV above that.", "The remaining notes are on the crystal's structure and ground state.", "The crystal's relaxation moved far from the starting structure."]}, "run_times": {"this_property": ["Our DFT code, r²SCAN+rVV10 single point with density of states (16 atoms, 48 k-points, 384-point k-mesh for the density of states): 1.8 min on 16 vCPUs (Intel Xeon)."]}}